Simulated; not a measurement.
{"series": "Adsorption of chlorinating gases on W(110), with half a layer of O in threefold hollows (2×1)", "what_changes": "the gas", "about": "These values are gathered from the members' own records, and the series may have further members that aren't given here. A pair of members is compared in the methods that have both. The methods disagree on it if two put it in opposite orders, each by more than any stated margin, and it's otherwise too close to tell if one is within that margin. Signs are counted likewise. A percentage is null where the mean size is within the margin. Agreement between methods doesn't show that they're right.", "quantities": [{"quantity": "adsorption energy, in eV", "methods_and_checks": ["Plane-wave PAW DFT, with one adsorbate in a periodic slab's cell. A learned potential proposed the poses, r²SCAN+rVV10 relaxed the best, and the other functionals took its lowest structure, which they relaxed again on metals and left as it was elsewhere, so another form may be lower in them. Each value is for the lowest structure found in which the adsorbate stays whole, counted from the clean slab and the free adsorbate, and is negative for binding. A member that reacted in every start, or in effect in its lowest structure, is missing. Reactions weren't searched for and no barrier was calculated, so a member with no remark on a lower product may be only metastable too. Members can also differ in their cell, as each one's coverage shows, and unlike surfaces in their slab's thickness and in how fully they're ended."], "members": [{"member": "HCl", "note": "0.9 per nm²; Cl partly bonded to the surface's W at 3.22 Å, hydrogen-bonded; the search also met a lower product of a reaction, at -2.22 eV in r²SCAN+rVV10; its class is unchecked against measurements", "r²SCAN+rVV10": -0.35, "rev-vdW-DF2": -0.29, "vdW-DF2": -0.26}, {"member": "BCl3", "note": "0.9 per nm²; B bonded to the surface's O at 1.44 Å; the search also met a lower product of a reaction, at -1.80 eV in r²SCAN+rVV10; its class is unchecked against measurements", "r²SCAN+rVV10": -1.0, "rev-vdW-DF2": -0.84}], "agreement": {"margin": 0.05, "all methods": {"on_each_member's_sign": {"agree": 2, "disagree": 0}, "on_each_pair's_order": {"agree": 1, "disagree": 0}}, "rev-vdW-DF2 against r²SCAN+rVV10": {"on_each_member's_sign": {"agree": 2, "disagree": 0}, "on_each_pair's_order": {"agree": 1, "disagree": 0}, "mean_difference": 0.11, "mean_absolute_difference_as_percent_of_the_mean_size": 16.3, "mean_absolute_difference_in_changes_between_members_as_percent_of_their_mean_size": 15.4}}}]}